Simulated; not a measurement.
{"material": "F-43m ZnS(110) on I4₁/a BaMoO₄(001)", "family": "junctions of semiconductors and insulators", "design": {"substrate": "BaMoO4", "film": "ZnS", "fit": 1}, "method": "One abrupt interface between two stoichiometric slabs in vacuum, at 0 K, with the film strained to the substrate. Indices are on the axes of each space group's standard setting. Each crystal was relaxed beforehand in r²SCAN+rVV10 in VASP. The learned potential PET-MAD ranked its faces and endings, and with D3 chose the arrangement, and but for magnetic metals and some other magnets set the film's thinning and inner displacements and each slab's far face, which DFT holds as they are. r²SCAN+rVV10 in our DFT code (PAW, 480 eV, dipole correction) relaxed up to 6 Å on each side of the interface, and the same atoms of each slab alone, for up to three pairs of endings. The values are those of the pair with the highest work of separation less the cost of its two cuts, which is the potential's less what the bare slabs gain in DFT. Band edges are those of the unstrained bulk crystals in HSE06, plus any spin–orbit shift from r²SCAN in VASP, lined up by the atoms' potentials in each slab's middle, and followed to the interface along any field there.", "check_against_measurements": {"summary": "The valence offsets were compared with published measurements on 103 pairs, whatever face was measured, and the conduction offsets on 40, many of them derived from measured gaps. They were 0.91 and 0.93 eV off (root mean square). Half of the valence offsets were within 0.38 eV, but 19 missed by over 1 eV, and the worst by 3.9 eV. Sorted afterwards, those with a face that is said to be made neutral by a partly filled plane, or with a warning of a field, did no better than predicting no change, and those with a gap of over 6 eV were about 1.2 eV off. The work and the dipole are unchecked. About a fifth of the library was added after this comparison: most of its magnets, ordered alloys and semimetals, every crystal of over 24 atoms, and those with Pr, Nd or a noble gas.", "properties": {"valence offset": {"bar": "missed, with a mean error in a change of 0.92 eV, against a bar of 0.35 and 1.76 for predicting no change", "least_change_taken_as_resolved": "0.95 eV"}, "conduction offset": {"bar": "missed, with a mean error in a change of 0.70 eV, against a bar of 0.35 and 1.42 for predicting no change", "least_change_taken_as_resolved": "0.95 eV"}}}, "known_limit": "Our DFT code often warns that a k-mesh, which is shifted off Γ, lacks the crystal's symmetry. For 107 bulk crystals with that warning, the HSE06 gaps were within 0.1 eV of VASP's. Its effect on the slabs is untested.", "warnings": ["Nothing tests how far the two crystals would react in time, or whether this interface could be grown. Other faces, endings or oxygen contents can give very different values."], "caution": "Some of these results are doubtful; see the notes after them.", "substrate": {"formula": "BaMoO4", "space_group": "I4_1/a", "lattice_lengths_A": [5.588, 5.588, 12.626], "face": "(001)", "cells_in_the_ending": 1, "outer_planes_before_relaxing": "O₂, BaMo at 1.0 Å, O₂ at 2.0 Å", "on_the_relaxed_bare_face": "each element's outermost atom lies at a depth of 0.0 Å for O, 0.9 Å for Ba and 1.0 Å for Mo", "hse06_gap_eV": 5.52, "r2scan_rvv10_gap_without_spin_orbit_coupling_eV": 4.45, "spin_orbit_coupling_included": true, "bare_ionisation_energy_eV": 7.99, "bare_electron_affinity_eV": 2.47}, "film": {"formula": "ZnS", "space_group": "F-43m", "lattice_lengths_A": [5.37, 5.37, 5.37], "face": "(110)", "cells_in_the_ending": 1, "outer_planes_before_relaxing": "ZnS, ZnS at 1.9 Å", "on_the_relaxed_bare_face": "each element's outermost atom lies at a depth of 0.0 Å for S and 0.6 Å for Zn", "note": "The lattice lengths are the unstrained crystal's, and the bare levels the strained film's.", "hse06_gap_eV": 3.4, "r2scan_rvv10_gap_without_spin_orbit_coupling_eV": 2.7, "spin_orbit_coupling_included": true, "bare_ionisation_energy_eV": 6.79, "bare_electron_affinity_eV": 3.39}, "fit": "3 cells of ZnS(110) on 2 of BaMoO₄(001), with [001] along [100], in 62.5 Å² and 132 atoms; the film is strained by +4.0% and −1.9% in the plane and −1.3% along its normal", "values": {"valence_offset_eV": 2.5, "conduction_offset_eV": 0.38, "work_of_separation_J_per_m2": 0.45, "shortest_distance_across_A": 2.01, "interface_dipole_eV": 1.3, "alignment": "staggered (type II), with the lower conduction edge in BaMoO₄ and the higher valence edge in ZnS"}, "standard_errors": {}, "definitions": {"valence_offset_eV": "The film's valence edge less the substrate's.", "conduction_offset_eV": "The film's conduction edge less the substrate's.", "work_of_separation_J_per_m2": "The energy to part the interface into two relaxed slabs, with the film still strained.", "shortest_distance_across_A": "The shortest distance between an atom of the substrate and one of the film.", "interface_dipole_eV": "How far joining raises the film's levels against the substrate's, from where a common vacuum level puts them."}, "search": ["the learned potential PET-MAD, with D3's dispersion, relaxed 32 placings, and has a work of separation of 0.48 J/m² for this one", "BaMoO₄ ends, before relaxing and in one cell of its face, in O₂, BaMo at 1.0 Å, O₂ at 2.0 Å", "ZnS ends, before relaxing and in one cell of its face, in ZnS, ZnS at 1.9 Å"], "other_endings": [], "bonding": "shortest distance across 2.01 Å (Zn–O, the film's atom first); contacts within 1.17 times their covalent radii and 0.7 Å of both atoms' shortest: Zn–O 3.2 per nm² at 2.01–2.04 Å, S–Ba 4.8 per nm² at 3.16–3.50 Å, Zn–Ba 1.6 per nm² at 3.83 Å", "structure": {"cell_A": [[5.588, 0.0, 0.0], [0.0, 11.176, 0.0], [0.0, 0.0, 50.4]], "symbols": "O O Ba Mo O O O O Ba Mo O O O O Ba Mo O O O O Ba Mo O O O O Ba Mo O O O O Ba Mo O O O O Ba Mo O O O O Ba Mo O O O O Ba Mo O O O O Ba Mo O O O O Ba Mo O O O O Ba Mo O O Zn S Zn S Zn S Zn S Zn S Zn S Zn S Zn S Zn S Zn S Zn S Zn S Zn S Zn S Zn S Zn S Zn S Zn S Zn S Zn S Zn S Zn S Zn S Zn S Zn S Zn S Zn S Zn S Zn S Zn S", "substrate_atoms": 72, "positions_from_the_learned_potential_A": [[1.22, 3.56, 6.77], [4.35, 2.03, 6.77], [2.79, 11.18, 7.7], [5.58, 2.79, 7.76], [4.81, 4.1, 8.71], [0.78, 1.48, 8.7], [3.49, 1.49, 9.87], [2.09, 4.09, 9.87], [5.59, 0.0, 10.85], [2.79, 2.79, 10.85], [1.5, 2.1, 11.84], [4.09, 3.49, 11.84], [4.09, 0.69, 13.01], [1.5, 4.9, 13.01], [0.0, 2.79, 14.01], [2.79, 0.0, 14.01], [2.1, 1.3, 15.0], [3.49, 4.29, 15.0], [0.69, 4.29, 16.17], [4.9, 1.3, 16.17], [2.79, 2.79, 17.16], [0.0, 0.0, 17.16], [4.29, 4.9, 18.15], [1.3, 0.69, 18.15], [1.3, 3.49, 19.33], [4.29, 2.1, 19.33], [2.8, 0.01, 20.29], [0.01, 2.77, 20.3], [5.04, 4.1, 21.34], [0.64, 1.39, 21.2], [3.39, 1.77, 22.35], [3.06, 4.33, 23.75], [5.36, 0.02, 23.47], [2.68, 2.59, 23.75], [0.93, 2.47, 23.74], [3.37, 1.67, 25.11], [1.22, 9.15, 6.77], [4.35, 7.62, 6.77], [2.79, 5.59, 7.7], [5.58, 8.38, 7.76], [4.81, 9.69, 8.71], [0.78, 7.07, 8.7], [3.49, 7.08, 9.87], [2.09, 9.68, 9.87], [5.59, 5.59, 10.85], [2.79, 8.38, 10.85], [1.5, 7.69, 11.84], [4.09, 9.07, 11.84], [4.09, 6.28, 13.01], [1.5, 10.48, 13.01], [0.0, 8.38, 14.01], [2.79, 5.59, 14.01], [2.1, 6.89, 15.0], [3.49, 9.88, 15.0], [0.69, 9.88, 16.17], [4.9, 6.89, 16.17], [2.79, 8.38, 17.16], [0.0, 5.59, 17.16], [4.29, 10.48, 18.15], [1.3, 6.28, 18.15], [1.3, 9.07, 19.33], [4.29, 7.69, 19.33], [2.87, 5.6, 20.33], [0.02, 8.35, 20.32], [4.93, 9.64, 21.33], [0.74, 7.04, 21.27], [3.62, 7.17, 22.51], [2.14, 9.84, 22.52], [0.01, 5.43, 23.67], [2.73, 8.42, 23.42], [1.34, 7.67, 24.13], [3.78, 9.09, 24.71], [1.73, 10.89, 43.06], [2.83, 1.58, 43.63], [4.14, 9.03, 41.74], [5.54, 10.89, 41.64], [1.36, 10.88, 39.75], [2.77, 9.02, 39.8], [4.14, 1.56, 37.91], [5.54, 10.88, 37.91], [1.35, 10.88, 36.03], [2.75, 1.56, 36.03], [4.14, 9.02, 34.16], [5.54, 10.88, 34.16], [1.35, 10.88, 32.28], [2.75, 9.02, 32.28], [4.13, 9.03, 30.37], [5.57, 10.87, 30.4], [1.38, 10.88, 28.48], [2.79, 9.02, 28.45], [4.34, 9.04, 26.66], [0.07, 10.91, 26.62], [1.73, 3.44, 43.06], [2.83, 5.3, 43.63], [4.14, 1.58, 41.74], [5.54, 3.44, 41.64], [1.36, 3.43, 39.75], [2.77, 1.57, 39.8], [4.14, 5.29, 37.91], [5.54, 3.43, 37.91], [1.35, 3.43, 36.03], [2.75, 5.29, 36.03], [4.14, 1.56, 34.16], [5.54, 3.43, 34.16], [1.35, 3.43, 32.28], [2.75, 1.56, 32.28], [4.16, 1.55, 30.42], [5.55, 3.43, 30.42], [1.35, 3.39, 28.51], [2.78, 1.57, 28.56], [4.34, 1.6, 26.85], [0.03, 3.5, 26.63], [1.73, 7.17, 43.06], [2.83, 9.03, 43.63], [4.14, 5.3, 41.74], [5.54, 7.16, 41.64], [1.36, 7.16, 39.75], [2.77, 5.3, 39.8], [4.14, 9.02, 37.91], [5.54, 7.15, 37.91], [1.35, 7.15, 36.03], [2.75, 9.02, 36.03], [4.14, 5.29, 34.16], [5.54, 7.15, 34.16], [1.35, 7.15, 32.28], [2.75, 5.29, 32.28], [4.17, 5.31, 30.47], [5.55, 7.18, 30.41], [1.33, 7.22, 28.47], [2.67, 5.3, 28.67], [4.44, 5.26, 27.33], [5.52, 7.08, 26.66]], "relaxed_positions_A": [[1.22, 3.56, 6.77], [4.35, 2.03, 6.77], [2.79, 11.18, 7.7], [5.58, 2.79, 7.76], [4.81, 4.1, 8.71], [0.78, 1.48, 8.7], [3.49, 1.49, 9.87], [2.09, 4.09, 9.87], [5.59, 0.0, 10.85], [2.79, 2.79, 10.85], [1.5, 2.1, 11.84], [4.09, 3.49, 11.84], [4.09, 0.69, 13.01], [1.5, 4.9, 13.01], [0.0, 2.79, 14.01], [2.79, 0.0, 14.01], [2.1, 1.3, 15.0], [3.49, 4.29, 15.0], [0.69, 4.29, 16.17], [4.9, 1.3, 16.17], [2.79, 2.79, 17.16], [0.0, 0.0, 17.16], [4.29, 4.9, 18.15], [1.3, 0.69, 18.15], [1.3, 3.49, 19.33], [4.29, 2.1, 19.33], [2.8, 0.01, 20.29], [0.01, 2.77, 20.31], [5.05, 4.1, 21.35], [0.65, 1.39, 21.2], [3.41, 1.76, 22.31], [3.06, 4.33, 23.67], [5.36, 0.03, 23.47], [2.71, 2.59, 23.71], [0.96, 2.46, 23.71], [3.41, 1.69, 25.07], [1.22, 9.15, 6.77], [4.35, 7.62, 6.77], [2.79, 5.59, 7.7], [5.58, 8.38, 7.76], [4.81, 9.69, 8.71], [0.78, 7.07, 8.7], [3.49, 7.08, 9.87], [2.09, 9.68, 9.87], [5.59, 5.59, 10.85], [2.79, 8.38, 10.85], [1.5, 7.69, 11.84], [4.09, 9.07, 11.84], [4.09, 6.28, 13.01], [1.5, 10.48, 13.01], [0.0, 8.38, 14.01], [2.79, 5.59, 14.01], [2.1, 6.89, 15.0], [3.49, 9.88, 15.0], [0.69, 9.88, 16.17], [4.9, 6.89, 16.17], [2.79, 8.38, 17.16], [0.0, 5.59, 17.16], [4.29, 10.48, 18.15], [1.3, 6.28, 18.15], [1.3, 9.07, 19.33], [4.29, 7.69, 19.33], [2.88, 5.59, 20.36], [0.02, 8.35, 20.32], [4.93, 9.64, 21.34], [0.74, 7.04, 21.27], [3.62, 7.18, 22.49], [2.15, 9.85, 22.51], [0.03, 5.42, 23.68], [2.73, 8.43, 23.41], [1.33, 7.68, 24.1], [3.77, 9.08, 24.71], [1.73, 10.9, 43.06], [2.82, 1.59, 43.63], [4.14, 9.04, 41.73], [5.54, 10.9, 41.63], [1.36, 10.89, 39.75], [2.77, 9.03, 39.79], [4.14, 1.57, 37.9], [5.54, 10.89, 37.9], [1.34, 10.89, 36.03], [2.75, 1.57, 36.03], [4.14, 9.02, 34.16], [5.54, 10.89, 34.16], [1.34, 10.89, 32.28], [2.75, 9.02, 32.28], [4.12, 9.03, 30.37], [5.56, 10.88, 30.39], [1.38, 10.88, 28.49], [2.78, 9.03, 28.44], [4.34, 9.04, 26.67], [0.08, 10.91, 26.6], [1.73, 3.45, 43.06], [2.82, 5.31, 43.63], [4.14, 1.58, 41.73], [5.54, 3.45, 41.63], [1.36, 3.44, 39.75], [2.77, 1.58, 39.79], [4.14, 5.3, 37.9], [5.54, 3.44, 37.9], [1.34, 3.44, 36.03], [2.75, 5.3, 36.03], [4.14, 1.57, 34.16], [5.54, 3.44, 34.16], [1.34, 3.44, 32.28], [2.75, 1.57, 32.28], [4.15, 1.56, 30.42], [5.54, 3.43, 30.41], [1.34, 3.39, 28.51], [2.78, 1.57, 28.54], [4.35, 1.6, 26.84], [0.04, 3.5, 26.61], [1.73, 7.18, 43.06], [2.82, 9.04, 43.63], [4.14, 5.31, 41.73], [5.54, 7.17, 41.63], [1.36, 7.17, 39.75], [2.77, 5.31, 39.79], [4.14, 9.02, 37.9], [5.54, 7.16, 37.9], [1.34, 7.16, 36.03], [2.75, 9.02, 36.03], [4.14, 5.3, 34.16], [5.54, 7.16, 34.16], [1.34, 7.16, 32.28], [2.75, 5.3, 32.28], [4.17, 5.31, 30.47], [5.55, 7.18, 30.4], [1.33, 7.22, 28.48], [2.67, 5.3, 28.66], [4.44, 5.26, 27.32], [5.53, 7.08, 26.64]], "largest_force_eV_per_A": 0.075}, "notes_on_the_results": {"warnings": ["The joined cell has rearranged, moving an atom of O in BaMoO₄ by 2.0 Å, and another search could end elsewhere."]}, "run_times": ["structure search with the learned potential PET-MAD and D3 (132 atoms): 381 s on 16 vCPUs (Intel Xeon).", "r²SCAN+rVV10 potentials and edges of a bulk crystal in our DFT code, 2 runs (2 to 12 atoms): 4 to 6 s each on 16 vCPUs (AMD EPYC).", "HSE06 band edges of a bulk crystal in our DFT code, 2 runs (2 to 12 atoms): 9 s each on 16 vCPUs (AMD EPYC, Intel Xeon).", "r²SCAN+rVV10 relaxation of a slab in our DFT code, 3 runs (60 to 132 atoms): 40 to 635 s each on 16 vCPUs (AMD EPYC, Intel Xeon).", "r²SCAN+rVV10 single point of a slab in our DFT code, 3 runs (60 to 132 atoms): 21 to 341 s each on 16 vCPUs (AMD EPYC, Intel Xeon)."]}